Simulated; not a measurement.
{"series": "Reactions with GeH4 in the gas: exchange of ligands, by its Ge–H, at a precursor's Br", "what_changes": "the precursor, which may be a fragment of one or the product of its earlier exchanges, and may never have been made", "about": "These values are gathered from the members' own records, and the series may have further members that aren't given here. A pair of members is compared in the methods that have both. The methods disagree on it if two put it in opposite orders, each by more than any stated margin, and it's otherwise too close to tell if one is within that margin. Signs are counted likewise. A percentage is null where the mean size is within the margin. Agreement between methods doesn't show that they're right.", "quantities": [{"quantity": "the reaction's enthalpy at 298 K, in kJ/mol", "methods_and_checks": ["Single points in def2-TZVPD in PySCF, on ωB97X-D3(BJ) structures (or in a few cases ωB97X-V's) that the learned potential OrbMol-v2 proposed, with harmonic thermal terms. Each is one reaction of free molecules in the gas, which was listed by rule, and the pair may react faster in another way. Against measurements on small molecules, ωB97M-V missed three of our five marks. Its reaction enthalpies are off by 7 kJ/mol on average (8%) in 27 cases with no transition metal, which passed, and by 20 (24%) in 14 with one, which missed. Its 16 rates of abstraction are off threefold on average, which passed. Its 12 other rates are off twentyfold, and their changes between like cases by 106%, which missed. The worst are its only two of transition metals: Ti(NMe2)4 with NH3 is ten million times too slow, for no known reason, and Fe(CO)4 with H2, which changes spin, 20,000 times too fast. Its 20 activation energies are off by 7 kJ/mol (42%), which missed. In that order CCSD(T), which lacks that Ti case, is off by 6%, 16%, elevenfold, eightfold and 21%. Four more cases have no calculated rate. Nearly all the rates are of silanes and germanes, and none is of Mo, W, Ru, Rh or Ir, nor of an exchange between centres, a silylation, an addition to an oxo or a transfer of O."], "members": [{"member": "BBr3 + GeH4 → BHBr2 + GeH3Br", "ωB97M-V": -11.6, "PW6B95-D3(BJ)": -12.3, "PBE0-D3(BJ)": -9.9, "r²SCAN-D4": -7.5}, {"member": "MoO2Br2 + GeH4 → MoH(O)2Br + GeH3Br", "ωB97M-V": 52.3, "PW6B95-D3(BJ)": 62.6, "PBE0-D3(BJ)": 62.5, "r²SCAN-D4": 72.0}, {"member": "ScBr3 + GeH4 → ScHBr2 + GeH3Br", "ωB97M-V": 141.4, "PW6B95-D3(BJ)": 149.4, "PBE0-D3(BJ)": 149.0, "r²SCAN-D4": 157.5}, {"member": "SiBr4 + GeH4 → SiHBr3 + GeH3Br", "ωB97M-V": 6.8, "PW6B95-D3(BJ)": 5.7, "PBE0-D3(BJ)": 6.2, "r²SCAN-D4": 7.4}, {"member": "TaBr5 + GeH4 → TaHBr4 + GeH3Br", "ωB97M-V": 34.1, "PW6B95-D3(BJ)": 44.4, "PBE0-D3(BJ)": 40.2, "r²SCAN-D4": 45.9}, {"member": "TiBr4 + GeH4 → TiHBr3 + GeH3Br", "ωB97M-V": 88.1, "PW6B95-D3(BJ)": 103.6, "PBE0-D3(BJ)": 103.6, "r²SCAN-D4": 115.8}, {"member": "WBr5 + GeH4 → WHBr4 + GeH3Br", "note": "Its own record has doubts.", "ωB97M-V": -3.5, "PW6B95-D3(BJ)": 8.4, "PBE0-D3(BJ)": 3.2, "r²SCAN-D4": 8.4}], "agreement": {"margin": 4.0, "all methods": {"on_each_member's_sign": {"agree": 6, "disagree": 0, "too_close_to_tell": 1}, "on_each_pair's_order": {"agree": 20, "disagree": 0, "too_close_to_tell": 1}}, "PW6B95-D3(BJ) against ωB97M-V": {"on_each_member's_sign": {"agree": 6, "disagree": 0, "too_close_to_tell": 1}, "on_each_pair's_order": {"agree": 20, "disagree": 0, "too_close_to_tell": 1}, "mean_difference": 7.74, "mean_absolute_difference_as_percent_of_the_mean_size": 17.1, "mean_absolute_difference_in_changes_between_members_as_percent_of_their_mean_size": 11.2}, "PBE0-D3(BJ) against ωB97M-V": {"on_each_member's_sign": {"agree": 6, "disagree": 0, "too_close_to_tell": 1}, "on_each_pair's_order": {"agree": 20, "disagree": 0, "too_close_to_tell": 1}, "mean_difference": 6.74, "mean_absolute_difference_as_percent_of_the_mean_size": 14.3, "mean_absolute_difference_in_changes_between_members_as_percent_of_their_mean_size": 9.7}, "r²SCAN-D4 against ωB97M-V": {"on_each_member's_sign": {"agree": 6, "disagree": 0, "too_close_to_tell": 1}, "on_each_pair's_order": {"agree": 20, "disagree": 0, "too_close_to_tell": 1}, "mean_difference": 13.1, "mean_absolute_difference_as_percent_of_the_mean_size": 27.2, "mean_absolute_difference_in_changes_between_members_as_percent_of_their_mean_size": 17.0}}}, {"quantity": "the enthalpy of the fastest path's highest saddle over the free reactants at 298 K, in kJ/mol", "methods_and_checks": ["Single points in def2-TZVPD in PySCF, on ωB97X-D3(BJ) structures (or in a few cases ωB97X-V's) that the learned potential OrbMol-v2 proposed, with harmonic thermal terms. Each is one reaction of free molecules in the gas, which was listed by rule, and the pair may react faster in another way. Against measurements on small molecules, ωB97M-V missed three of our five marks. Its reaction enthalpies are off by 7 kJ/mol on average (8%) in 27 cases with no transition metal, which passed, and by 20 (24%) in 14 with one, which missed. Its 16 rates of abstraction are off threefold on average, which passed. Its 12 other rates are off twentyfold, and their changes between like cases by 106%, which missed. The worst are its only two of transition metals: Ti(NMe2)4 with NH3 is ten million times too slow, for no known reason, and Fe(CO)4 with H2, which changes spin, 20,000 times too fast. Its 20 activation energies are off by 7 kJ/mol (42%), which missed. In that order CCSD(T), which lacks that Ti case, is off by 6%, 16%, elevenfold, eightfold and 21%. Four more cases have no calculated rate. Nearly all the rates are of silanes and germanes, and none is of Mo, W, Ru, Rh or Ir, nor of an exchange between centres, a silylation, an addition to an oxo or a transfer of O."], "members": [{"member": "BBr3 + GeH4 → BHBr2 + GeH3Br", "ωB97M-V": 86.6, "PW6B95-D3(BJ)": 79.2, "PBE0-D3(BJ)": 75.4, "r²SCAN-D4": 86.9}, {"member": "MoO2Br2 + GeH4 → MoH(O)2Br + GeH3Br", "ωB97M-V": 119.2, "PW6B95-D3(BJ)": 113.7, "PBE0-D3(BJ)": 110.6, "r²SCAN-D4": 119.9}, {"member": "SiBr4 + GeH4 → SiHBr3 + GeH3Br", "ωB97M-V": 192.5, "PW6B95-D3(BJ)": 177.0, "PBE0-D3(BJ)": 172.1, "r²SCAN-D4": 178.5}, {"member": "TaBr5 + GeH4 → TaHBr4 + GeH3Br", "ωB97M-V": 78.1, "PW6B95-D3(BJ)": 73.2, "PBE0-D3(BJ)": 72.7, "r²SCAN-D4": 83.7}, {"member": "TiBr4 + GeH4 → TiHBr3 + GeH3Br", "ωB97M-V": 136.0, "PW6B95-D3(BJ)": 128.3, "PBE0-D3(BJ)": 124.3, "r²SCAN-D4": 135.4}, {"member": "WBr5 + GeH4 → WHBr4 + GeH3Br", "note": "Its own record has doubts.", "ωB97M-V": 58.6, "PW6B95-D3(BJ)": 54.7, "PBE0-D3(BJ)": 54.2, "r²SCAN-D4": 67.6}], "agreement": {"margin": 4.0, "all methods": {"on_each_member's_sign": {"agree": 6, "disagree": 0}, "on_each_pair's_order": {"agree": 14, "disagree": 0, "too_close_to_tell": 1}}, "PW6B95-D3(BJ) against ωB97M-V": {"on_each_member's_sign": {"agree": 6, "disagree": 0}, "on_each_pair's_order": {"agree": 15, "disagree": 0}, "mean_difference": -7.48, "mean_absolute_difference_as_percent_of_the_mean_size": 6.7, "mean_absolute_difference_in_changes_between_members_as_percent_of_their_mean_size": 7.8}, "PBE0-D3(BJ) against ωB97M-V": {"on_each_member's_sign": {"agree": 6, "disagree": 0}, "on_each_pair's_order": {"agree": 14, "disagree": 0, "too_close_to_tell": 1}, "mean_difference": -10.3, "mean_absolute_difference_as_percent_of_the_mean_size": 9.2, "mean_absolute_difference_in_changes_between_members_as_percent_of_their_mean_size": 11.6}, "r²SCAN-D4 against ωB97M-V": {"on_each_member's_sign": {"agree": 6, "disagree": 0}, "on_each_pair's_order": {"agree": 14, "disagree": 0, "too_close_to_tell": 1}, "mean_difference": 0.167, "mean_absolute_difference_as_percent_of_the_mean_size": 4.5, "mean_absolute_difference_in_changes_between_members_as_percent_of_their_mean_size": 15.3}}}]}